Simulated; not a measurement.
{"material": "Pm-3m TaIr₃(100) on Fm-3m MgO(100)", "family": "metals on semiconductors and insulators", "design": {"substrate": "MgO", "film": "TaIr3", "fit": 1}, "method": "One abrupt interface between two stoichiometric slabs in vacuum, at 0 K, with the film strained to the substrate. Indices are on the axes of each space group's standard setting. Each crystal was relaxed beforehand in r²SCAN+rVV10 in VASP. The learned potential PET-MAD ranked its faces and endings, and with D3 chose the arrangement, and but for magnetic metals and some other magnets set the film's thinning and inner displacements and each slab's far face, which DFT holds as they are. r²SCAN+rVV10 in our DFT code (PAW, 480 eV, dipole correction) relaxed up to 6 Å on each side of the interface, and the same atoms of each slab alone, for up to three pairs of endings. The values are those of the pair with the highest work of separation less the cost of its two cuts, which is the potential's less what the bare slabs gain in DFT. Band edges are those of the unstrained bulk crystals in HSE06, plus any spin–orbit shift from r²SCAN in VASP, lined up by the atoms' potentials in each slab's middle, and followed to the interface along any field there.", "check_against_measurements": {"summary": "The barriers were compared with published measurements on 249 pairs, whatever face was measured and with a pair's two barriers related by its measured gap, and were 0.45 eV off for electrons and 0.53 for holes (root mean square), with the largest misses on wide gaps. Their differences between two substrates under one metal beat predicting none, though for electrons only narrowly without the gaps of over 5 eV, but those between two metals on one substrate didn't: they were 0.44 eV off against 0.38, though 70% of those measured at 0.2 eV or more had the right sign. The works were compared with those of 62 pairs, mostly from liquid drops on ceramics or glass and then raised by 28% (the median by which the solid metals' calculated surface energies exceed their liquids' measured surface tensions), and were 0.76 J/m² too high on average, most of all on nitrides, SiC and diamond, and their differences were worse than predicting none (1.04 against 0.54 J/m²). The dipole is unchecked. Where two metals' barriers were calculated to differ by 0.65 eV or more, the measured difference was typically a third of that, so a ranking of metals is the calculation's, and may not hold in real contacts. The 25 electron barriers that were calculated at 0.6 eV or less, with 1.5 eV or more for holes, were 0.5 eV too low on average. About a fifth of the library was added after this comparison: most of its magnets, ordered alloys and semimetals, every crystal of over 24 atoms, and those with Pr, Nd or a noble gas. Eleven electron barriers with those metals, seven of them Cr's, were then 0.77 eV off, or 0.43 without Cr on BN, which was 2.2 eV too low. Three more were stopped unfinished.", "properties": {"electron barrier": {"bar": "missed, with an error in a change of substrate of 0.63 eV, against a bar of 0.40 and 1.31 for predicting no change", "least_change_taken_as_resolved": "0.65 eV"}, "hole barrier": {"bar": "missed, with an error in a change of substrate of 0.80 eV, against a bar of 0.40 and 1.71 for predicting no change", "least_change_taken_as_resolved": "0.8 eV"}}, "failed": {"a barrier's change between two metals on one substrate": "an error of 0.44 eV, against a bar of 0.40 and 0.38 for predicting no change", "work of separation": "an error in a change of 1.04 J/m², against a bar of 0.45 and 0.54 for predicting no change"}}, "known_limit": "Against measurements of liquid metals on crystals with a gap, this method's works of separation did worse than predicting no change. They are those of ideal, clean faces, and can be many times the measured ones, above all on diamond, SiC and nitrides. Our DFT code often warns that a k-mesh, which is shifted off Γ, lacks the crystal's symmetry. For 107 bulk crystals with that warning, the HSE06 gaps were within 0.1 eV of VASP's. Its effect on the slabs is untested.", "warnings": ["Nothing tests how far the two crystals would react in time, or whether this interface could be grown. Other faces, endings or oxygen contents can give very different values."], "substrate": {"formula": "MgO", "space_group": "Fm-3m", "lattice_lengths_A": [4.185, 4.185, 4.185], "face": "(100)", "cells_in_the_ending": 1, "outer_planes_before_relaxing": "MgO, MgO at 2.1 Å", "on_the_relaxed_bare_face": "each element's outermost atom lies at a depth of 0.0 Å for O and 0.0 Å for Mg", "hse06_gap_eV": 6.69, "r2scan_rvv10_gap_without_spin_orbit_coupling_eV": 5.78, "spin_orbit_coupling_included": false, "bare_ionisation_energy_eV": 6.3, "bare_electron_affinity_eV": -0.39}, "film": {"formula": "TaIr3", "space_group": "Pm-3m", "lattice_lengths_A": [3.886, 3.886, 3.886], "face": "(100)", "cells_in_the_ending": 1, "outer_planes_before_relaxing": "TaIr, Ir₂ at 1.9 Å", "on_the_relaxed_bare_face": "each element's outermost atom lies at a depth of 0.0 Å for Ir and 0.1 Å for Ta", "note": "The lattice lengths are the unstrained crystal's, and the bare levels the strained film's.", "bare_work_function_eV": 5.08}, "fit": "5 cells of TaIr₃(100) on 9 of MgO(100), with [02-1] along [011], in 78.8 Å² and 222 atoms; the film is strained by +2.2% and +2.2% in the plane and −1.4% along its normal", "values": {"electron_barrier_eV": 2.8, "hole_barrier_eV": 3.89, "work_of_separation_J_per_m2": 1.17, "shortest_distance_across_A": 2.27, "interface_dipole_eV": 2.68}, "standard_errors": {}, "definitions": {"electron_barrier_eV": "The substrate's conduction edge less the Fermi level.", "hole_barrier_eV": "The Fermi level less the substrate's valence edge.", "work_of_separation_J_per_m2": "The energy to part the interface into two relaxed slabs, with the film still strained.", "shortest_distance_across_A": "The shortest distance between an atom of the substrate and one of the film.", "interface_dipole_eV": "How far joining raises the film's levels against the substrate's, from where a common vacuum level puts them."}, "search": ["the learned potential PET-MAD, with D3's dispersion, relaxed 32 placings of 2 pairs of endings, and has a work of separation of 1.42 J/m² for this one", "MgO ends, before relaxing and in one cell of its face, in MgO, MgO at 2.1 Å", "TaIr₃ ends, before relaxing and in one cell of its face, in TaIr, Ir₂ at 1.9 Å"], "other_endings": ["in the same DFT with TaIr₃ ending in Ir₂, TaIr at 1.9 Å, which ranks 0.04 J/m² behind: electron barrier 3.61 eV, hole barrier 3.08 eV, dipole +1.84 eV and work of separation 1.15 J/m², with a bare work function of 5.06 eV for TaIr₃ and Ir–O nearest across (its joined cell's furthest atom, of Ir, moved 0.20 Å)"], "bonding": "shortest distance across 2.27 Å (Ta–O, the film's atom first); contacts within 1.17 times their covalent radii and 0.7 Å of both atoms' shortest: Ta–O 5.1 per nm² at 2.27 Å, Ir–O 1.3 per nm² at 2.30 Å, Ir–Mg 5.1 per nm² at 2.75 Å, Ta–Mg 1.3 per nm² at 3.07 Å", "structure": {"cell_A": [[8.877, 0.0, 0.0], [0.0, 8.877, 0.0], [0.0, 0.0, 43.2]], "symbols": "Mg O Mg O Mg O Mg O Mg O Mg O Mg O Mg O Mg O Mg O Mg O Mg O Mg O Mg O Mg O Mg O Mg O Mg O Mg O Mg O Mg O Mg O Mg O Mg O Mg O Mg O Mg O Mg O Mg O Mg O Mg O Mg O Mg O Mg O Mg O Mg O Mg O Mg O Mg O Mg O Mg O Mg O Mg O Mg O Mg O Mg O Mg O Mg O Mg O Mg O Mg O Mg O Mg O Mg O Mg O Mg O Mg O Mg O Mg O Mg O Mg O Mg O Mg O Mg O Mg O Mg O Mg O Mg O Mg O Mg O Mg O Mg O Mg O Mg O Mg O Mg O Mg O Mg O Mg O Mg O Mg O Ir Ir Ta Ir Ir Ir Ta Ir Ir Ir Ta Ir Ir Ir Ta Ir Ir Ir Ta Ir Ir Ir Ta Ir Ir Ir Ta Ir Ir Ir Ta Ir Ir Ir Ta Ir Ir Ir Ta Ir Ir Ir Ta Ir Ir Ir Ta Ir Ir Ir Ta Ir Ir Ir Ta Ir Ir Ir Ta Ir", "substrate_atoms": 162, "positions_from_the_learned_potential_A": [[8.87, 8.88, 7.2], [1.48, 1.48, 7.18], [1.48, 1.48, 9.29], [8.87, 8.88, 9.31], [2.96, 2.96, 11.38], [1.48, 1.48, 11.4], [1.48, 1.48, 13.48], [0.0, 2.96, 13.48], [0.0, 0.0, 15.58], [1.48, 1.48, 15.58], [1.48, 1.48, 17.67], [2.96, 0.0, 17.67], [8.87, 8.88, 19.77], [1.47, 1.48, 19.74], [1.45, 1.47, 21.81], [8.83, 8.87, 21.86], [0.17, 8.8, 24.07], [1.45, 1.41, 23.77], [8.87, 2.96, 7.2], [1.48, 4.44, 7.18], [1.48, 4.44, 9.29], [8.87, 2.96, 9.31], [2.96, 5.92, 11.38], [1.48, 4.44, 11.4], [1.48, 4.44, 13.48], [0.0, 5.92, 13.48], [0.0, 2.96, 15.58], [1.48, 4.44, 15.58], [1.48, 4.44, 17.67], [2.96, 2.96, 17.67], [8.86, 2.96, 19.77], [1.47, 4.43, 19.76], [1.48, 4.39, 21.88], [8.83, 2.94, 21.89], [8.76, 2.8, 24.08], [1.41, 4.16, 24.22], [8.87, 5.92, 7.2], [1.48, 7.4, 7.18], [1.48, 7.4, 9.29], [8.87, 5.92, 9.31], [2.96, 8.88, 11.38], [1.48, 7.4, 11.4], [1.48, 7.4, 13.48], [0.0, 8.88, 13.48], [0.0, 5.92, 15.58], [1.48, 7.4, 15.58], [1.48, 7.4, 17.67], [2.96, 5.92, 17.67], [0.0, 5.9, 19.77], [1.47, 7.38, 19.74], [1.49, 7.36, 21.81], [0.03, 5.87, 21.89], [0.17, 5.8, 24.07], [1.56, 7.36, 23.77], [2.96, 8.88, 7.2], [4.44, 1.48, 7.18], [4.44, 1.48, 9.29], [2.96, 8.88, 9.31], [5.92, 2.96, 11.38], [4.44, 1.48, 11.4], [4.44, 1.48, 13.48], [2.96, 2.96, 13.48], [2.96, 0.0, 15.58], [4.44, 1.48, 15.58], [4.44, 1.48, 17.67], [5.92, 8.88, 17.67], [2.96, 8.88, 19.74], [4.44, 1.49, 19.74], [4.43, 1.51, 21.81], [2.96, 0.0, 21.74], [2.96, 8.87, 23.78], [4.37, 1.51, 23.77], [2.96, 2.96, 7.2], [4.44, 4.44, 7.18], [4.44, 4.44, 9.29], [2.96, 2.96, 9.31], [5.92, 5.92, 11.38], [4.44, 4.44, 11.4], [4.44, 4.44, 13.48], [2.96, 5.92, 13.48], [2.96, 2.96, 15.58], [4.44, 4.44, 15.58], [4.44, 4.44, 17.67], [5.92, 2.96, 17.67], [2.96, 2.97, 19.77], [4.45, 4.45, 19.76], [4.44, 4.48, 21.88], [2.95, 3.0, 21.85], [2.89, 2.79, 24.07], [4.52, 4.72, 24.23], [2.96, 5.92, 7.2], [4.44, 7.4, 7.18], [4.44, 7.4, 9.29], [2.96, 5.92, 9.31], [5.92, 8.88, 11.38], [4.44, 7.4, 11.4], [4.44, 7.4, 13.48], [2.96, 8.88, 13.48], [2.96, 5.92, 15.58], [4.44, 7.4, 15.58], [4.44, 7.4, 17.67], [5.92, 5.92, 17.67], [2.96, 5.9, 19.77], [4.45, 7.39, 19.74], [4.47, 7.41, 21.81], [2.97, 5.87, 21.86], [3.04, 6.08, 24.07], [4.48, 7.47, 23.77], [5.92, 8.88, 7.2], [7.4, 1.48, 7.18], [7.4, 1.48, 9.29], [5.92, 8.88, 9.31], [8.88, 2.96, 11.38], [7.4, 1.48, 11.4], [7.4, 1.48, 13.48], [5.92, 2.96, 13.48], [5.92, 0.0, 15.58], [7.4, 1.48, 15.58], [7.4, 1.48, 17.67], [8.88, 0.0, 17.67], [5.93, 0.0, 19.77], [7.39, 1.49, 19.76], [7.35, 1.48, 21.88], [5.97, 0.01, 21.86], [5.75, 0.08, 24.08], [7.13, 1.55, 24.22], [5.92, 2.96, 7.2], [7.4, 4.44, 7.18], [7.4, 4.44, 9.29], [5.92, 2.96, 9.31], [8.88, 5.92, 11.38], [7.4, 4.44, 11.4], [7.4, 4.44, 13.48], [5.92, 5.92, 13.48], [5.92, 2.96, 15.58], [7.4, 4.44, 15.58], [7.4, 4.44, 17.67], [8.88, 2.96, 17.67], [5.92, 2.98, 19.77], [7.4, 4.44, 19.76], [7.4, 4.44, 21.9], [5.9, 3.01, 21.89], [5.76, 3.08, 24.07], [7.4, 4.44, 24.01], [5.92, 5.92, 7.2], [7.4, 7.4, 7.18], [7.4, 7.4, 9.29], [5.92, 5.92, 9.31], [8.88, 8.88, 11.38], [7.4, 7.4, 11.4], [7.4, 7.4, 13.48], [5.92, 8.88, 13.48], [5.92, 5.92, 15.58], [7.4, 7.4, 15.58], [7.4, 7.4, 17.67], [8.88, 5.92, 17.67], [5.94, 5.92, 19.77], [7.41, 7.39, 19.76], [7.44, 7.4, 21.87], [5.98, 5.94, 21.89], [6.04, 6.08, 24.07], [7.68, 7.32, 24.23], [3.86, 7.1, 36.02], [1.2, 7.99, 36.02], [2.97, 0.0, 34.28], [2.08, 6.21, 34.23], [3.86, 7.11, 32.28], [1.19, 7.99, 32.28], [2.96, 0.0, 30.43], [2.06, 6.19, 30.39], [3.87, 7.06, 28.51], [1.15, 7.97, 28.51], [2.97, 0.0, 26.86], [2.12, 6.27, 26.67], [5.63, 3.55, 36.02], [2.97, 4.44, 36.02], [4.74, 5.33, 34.28], [3.85, 2.66, 34.23], [5.63, 3.55, 32.28], [2.97, 4.44, 32.28], [4.77, 5.32, 30.44], [3.88, 2.69, 30.38], [5.69, 3.54, 28.35], [2.96, 4.44, 28.46], [4.6, 5.12, 26.47], [3.81, 2.61, 26.67], [0.3, 5.33, 36.02], [6.52, 6.22, 36.02], [8.29, 7.11, 34.28], [7.41, 4.44, 34.23], [0.3, 5.33, 32.28], [6.52, 6.22, 32.28], [8.28, 7.08, 30.44], [7.41, 4.44, 30.35], [0.25, 5.34, 28.35], [6.51, 6.16, 28.36], [8.07, 7.25, 26.46], [7.4, 4.44, 26.36], [2.08, 1.78, 36.02], [8.3, 2.66, 36.02], [1.19, 3.56, 34.28], [0.3, 0.89, 34.23], [2.08, 1.78, 32.28], [8.29, 2.67, 32.28], [1.17, 3.57, 30.44], [0.28, 0.91, 30.38], [2.06, 1.82, 28.5], [8.31, 2.72, 28.35], [1.34, 3.77, 26.47], [0.36, 0.84, 26.67], [7.41, 0.0, 36.02], [4.75, 0.89, 36.02], [6.52, 1.78, 34.28], [5.63, 7.99, 34.23], [7.41, 0.0, 32.28], [4.74, 0.89, 32.28], [6.53, 1.8, 30.44], [5.65, 7.97, 30.38], [7.41, 8.88, 28.46], [4.79, 0.91, 28.51], [6.72, 1.63, 26.47], [5.57, 8.03, 26.67]], "relaxed_positions_A": [[8.87, 8.88, 7.2], [1.48, 1.48, 7.18], [1.48, 1.48, 9.29], [8.87, 8.88, 9.31], [2.96, 2.96, 11.38], [1.48, 1.48, 11.4], [1.48, 1.48, 13.48], [0.0, 2.96, 13.48], [0.0, 0.0, 15.58], [1.48, 1.48, 15.58], [1.48, 1.48, 17.67], [2.96, 0.0, 17.67], [8.87, 8.87, 19.77], [1.47, 1.49, 19.76], [1.45, 1.47, 21.84], [8.83, 8.87, 21.88], [0.15, 8.8, 24.08], [1.43, 1.41, 23.81], [8.87, 2.96, 7.2], [1.48, 4.44, 7.18], [1.48, 4.44, 9.29], [8.87, 2.96, 9.31], [2.96, 5.92, 11.38], [1.48, 4.44, 11.4], [1.48, 4.44, 13.48], [0.0, 5.92, 13.48], [0.0, 2.96, 15.58], [1.48, 4.44, 15.58], [1.48, 4.44, 17.67], [2.96, 2.96, 17.67], [8.86, 2.96, 19.77], [1.47, 4.43, 19.77], [1.48, 4.4, 21.88], [8.82, 2.94, 21.91], [8.77, 2.81, 24.06], [1.39, 4.19, 24.26], [8.87, 5.92, 7.2], [1.48, 7.4, 7.18], [1.48, 7.4, 9.29], [8.87, 5.92, 9.31], [2.96, 8.88, 11.38], [1.48, 7.4, 11.4], [1.48, 7.4, 13.48], [0.0, 8.88, 13.48], [0.0, 5.92, 15.58], [1.48, 7.4, 15.58], [1.48, 7.4, 17.67], [2.96, 5.92, 17.67], [0.0, 5.9, 19.77], [1.47, 7.38, 19.76], [1.49, 7.37, 21.84], [0.02, 5.86, 21.91], [0.15, 5.81, 24.05], [1.55, 7.35, 23.81], [2.96, 8.88, 7.2], [4.44, 1.48, 7.18], [4.44, 1.48, 9.29], [2.96, 8.88, 9.31], [5.92, 2.96, 11.38], [4.44, 1.48, 11.4], [4.44, 1.48, 13.48], [2.96, 2.96, 13.48], [2.96, 0.0, 15.58], [4.44, 1.48, 15.58], [4.44, 1.48, 17.67], [5.92, 8.88, 17.67], [2.96, 8.88, 19.75], [4.44, 1.49, 19.76], [4.43, 1.51, 21.84], [2.96, 0.0, 21.77], [2.96, 8.88, 23.79], [4.37, 1.53, 23.81], [2.96, 2.96, 7.2], [4.44, 4.44, 7.18], [4.44, 4.44, 9.29], [2.96, 2.96, 9.31], [5.92, 5.92, 11.38], [4.44, 4.44, 11.4], [4.44, 4.44, 13.48], [2.96, 5.92, 13.48], [2.96, 2.96, 15.58], [4.44, 4.44, 15.58], [4.44, 4.44, 17.67], [5.92, 2.96, 17.67], [2.96, 2.97, 19.77], [4.45, 4.45, 19.77], [4.44, 4.48, 21.88], [2.95, 3.0, 21.88], [2.88, 2.81, 24.09], [4.53, 4.69, 24.26], [2.96, 5.92, 7.2], [4.44, 7.4, 7.18], [4.44, 7.4, 9.29], [2.96, 5.92, 9.31], [5.92, 8.88, 11.38], [4.44, 7.4, 11.4], [4.44, 7.4, 13.48], [2.96, 8.88, 13.48], [2.96, 5.92, 15.58], [4.44, 7.4, 15.58], [4.44, 7.4, 17.67], [5.92, 5.92, 17.67], [2.96, 5.91, 19.77], [4.45, 7.39, 19.76], [4.47, 7.41, 21.84], [2.97, 5.87, 21.88], [3.04, 6.07, 24.09], [4.49, 7.47, 23.81], [5.92, 8.88, 7.2], [7.4, 1.48, 7.18], [7.4, 1.48, 9.29], [5.92, 8.88, 9.31], [8.88, 2.96, 11.38], [7.4, 1.48, 11.4], [7.4, 1.48, 13.48], [5.92, 2.96, 13.48], [5.92, 0.0, 15.58], [7.4, 1.48, 15.58], [7.4, 1.48, 17.67], [8.88, 0.0, 17.67], [5.93, 0.0, 19.77], [7.39, 1.49, 19.77], [7.36, 1.48, 21.88], [5.96, 0.01, 21.88], [5.77, 0.08, 24.09], [7.15, 1.57, 24.26], [5.92, 2.96, 7.2], [7.4, 4.44, 7.18], [7.4, 4.44, 9.29], [5.92, 2.96, 9.31], [8.88, 5.92, 11.38], [7.4, 4.44, 11.4], [7.4, 4.44, 13.48], [5.92, 5.92, 13.48], [5.92, 2.96, 15.58], [7.4, 4.44, 15.58], [7.4, 4.44, 17.67], [8.88, 2.96, 17.67], [5.92, 2.98, 19.77], [7.4, 4.44, 19.77], [7.4, 4.44, 21.91], [5.9, 3.01, 21.91], [5.77, 3.07, 24.06], [7.4, 4.44, 24.05], [5.92, 5.92, 7.2], [7.4, 7.4, 7.18], [7.4, 7.4, 9.29], [5.92, 5.92, 9.31], [8.88, 8.88, 11.38], [7.4, 7.4, 11.4], [7.4, 7.4, 13.48], [5.92, 8.88, 13.48], [5.92, 5.92, 15.58], [7.4, 7.4, 15.58], [7.4, 7.4, 17.67], [8.88, 5.92, 17.67], [5.93, 5.92, 19.77], [7.41, 7.39, 19.77], [7.44, 7.4, 21.88], [5.97, 5.94, 21.91], [6.03, 6.07, 24.06], [7.65, 7.31, 24.26], [3.85, 7.1, 36.01], [1.19, 7.99, 36.01], [2.96, 0.0, 34.28], [2.08, 6.21, 34.23], [3.85, 7.1, 32.27], [1.19, 7.99, 32.27], [2.96, 0.0, 30.41], [2.06, 6.19, 30.39], [3.85, 7.06, 28.52], [1.15, 7.99, 28.52], [2.96, 0.0, 26.86], [2.14, 6.27, 26.68], [5.63, 3.55, 36.01], [2.97, 4.44, 36.01], [4.74, 5.33, 34.28], [3.85, 2.66, 34.23], [5.63, 3.55, 32.27], [2.96, 4.44, 32.27], [4.76, 5.32, 30.41], [3.87, 2.69, 30.39], [5.69, 3.52, 28.37], [2.96, 4.44, 28.48], [4.59, 5.11, 26.49], [3.78, 2.61, 26.68], [0.3, 5.32, 36.01], [6.52, 6.21, 36.01], [8.29, 7.1, 34.28], [7.4, 4.44, 34.23], [0.3, 5.33, 32.27], [6.51, 6.21, 32.27], [8.28, 7.08, 30.41], [7.4, 4.44, 30.35], [0.23, 5.36, 28.37], [6.48, 6.15, 28.37], [8.07, 7.25, 26.49], [7.4, 4.44, 26.36], [2.08, 1.77, 36.01], [8.29, 2.66, 36.01], [1.19, 3.55, 34.28], [0.3, 0.88, 34.23], [2.08, 1.78, 32.27], [8.29, 2.66, 32.27], [1.16, 3.56, 30.41], [0.28, 0.91, 30.39], [2.07, 1.81, 28.52], [8.32, 2.73, 28.37], [1.33, 3.77, 26.49], [0.35, 0.82, 26.68], [7.4, -0.0, 36.01], [4.74, 0.89, 36.01], [6.51, 1.78, 34.28], [5.63, 7.99, 34.23], [7.4, 0.0, 32.27], [4.74, 0.89, 32.27], [6.52, 1.8, 30.41], [5.65, 7.97, 30.39], [7.4, 8.88, 28.48], [4.78, 0.89, 28.52], [6.73, 1.63, 26.49], [5.57, 8.06, 26.68]], "largest_force_eV_per_A": 0.016}, "run_times": ["structure search with the learned potential PET-MAD and D3 (222 atoms): 259 s on 16 vCPUs (Intel Xeon).", "r²SCAN+rVV10 potentials and edges of a bulk crystal in our DFT code (2 atoms): 6 s on 16 vCPUs (Intel Xeon).", "HSE06 band edges of a bulk crystal in our DFT code (2 atoms): 4 s on 16 vCPUs (AMD EPYC).", "r²SCAN+rVV10 relaxation of a slab in our DFT code, 5 runs (60 to 222 atoms): 34 to 1,050 s each on 16 vCPUs (AMD EPYC, Intel Xeon).", "r²SCAN+rVV10 single point of a slab in our DFT code, 2 runs (222 atoms): 309 to 313 s each on 60 vCPUs (AMD EPYC).", "r²SCAN+rVV10 single point of a slab in our DFT code, 3 runs (60 to 162 atoms): 25 to 97 s each on 16 vCPUs (AMD EPYC)."]}